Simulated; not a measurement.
{"reaction": "WF6 + HOSiH2OSiH2OH → W(OSiH2OSiH2OH)F5 + HF", "site": "HOSiH2OSiH2OH stands for a pair of neighbouring silanols. The surface is silica.", "what": "Exchange. It was sought as a relay, in which the first OH binds to the molecule's centre and gives its H to the second OH, which gives its own to the ligand.", "about": "In area-selective deposition, unwanted growth often starts at a few sites or flaws of the surface that should stay bare. This is one first reaction at such a site, of a precursor, a fragment of one, an inhibitor, a co-reactant or a by-product. The second reactant is a small molecule that stands for one site of a surface, and its other groups only cap the bonds that would go on into the solid. It's free in the gas, so it lacks the solid's stiffness, crowding and neighbouring sites, and a cap that bends round and binds can set a value or a trend. Each molecule is taken as a monomer, though some dimerise, as many of Al's do. The entropies and rates are those of two free molecules, so they don't give a chance of sticking to a surface. The reaction was listed by rule, so the same pair may react faster in another way, and its molecules may never have been made. A complex may be held by a cap, and needn't be the lowest. Formulas show which atoms were joined at the start, and no multiple bonds.", "method": {"program": "PySCF 2.15.1, in Gaussian basis sets with density fitting. Elements beyond Kr have scalar-relativistic core potentials, and lighter ones no relativity.", "search": "The learned potential OrbMol-v2 searched each molecule's shapes, conformers and spins. It sought the path from random guesses with the bonds half made, and by drawing the free molecules together, and followed each saddle down on both sides. Isomers of one complex are taken to interconvert freely.", "structures": "The lowest few forms of each molecule and the lowest path's saddles were relaxed in ωB97X-D3(BJ), in def2-TZVP with def2-SVP on C and H. So were that path's intermediates, and the reactants' complex and the deepest one where the potential binds them by over 34 kJ/mol, in one whole spin. That functional also gave the harmonic vibrations (by finite differences), the dipoles, the Mayer bond orders and the Hirshfeld charges, whose free atoms are spherical, spin-restricted Hartree–Fock ones.", "energies": "Single points on those structures in def2-TZVPD, with no counterpoise correction. ωB97M-V is the main method, and each molecule has the spin that is lowest in it. Open shells are unrestricted, and so is a singlet saddle, pair's complex or molecule with a partly filled d shell, where ωB97X-D3(BJ) finds that lower. Those states were tested for stability only in that functional, from which the others start. The d⁰ molecules of Cr, Ru and Os were tested too, unless a doubt says otherwise, but are taken as open shells only where all four functionals prefer that by 8 kJ/mol or more, since exact exchange favours it. Other singlet molecules are restricted and untested. r²SCAN has no exact exchange, and usually puts barriers too low. Spin–orbit coupling is left out, but for the levels of free O, OH and halogen atoms, which are from separate first-order PBE0 runs in our DFT code.", "thermal_terms": "Ideal gases at 1 bar, of rigid rotors with unscaled harmonic vibrations, each in one conformer. The entropy of modes under about 100 cm⁻¹ is damped by Grimme's formula. All the methods share these terms.", "rates": "Transition-state theory from the free reactants over each saddle, with Eckart's tunnelling. That is in series with their meeting, as hard spheres 5 Å across, and with the products' parting, by detailed balance with such a meeting (or for a single product, with its falling apart at kT/h). They're forward rates, in the limit of high pressure, with any complex in a steady state. An error of 10 kJ/mol changes one eightfold at 300 °C. The shared entropies' error can be tenfold too, and isn't in the spread."}, "known_errors": ["Against measurements on small molecules, ωB97M-V missed three of our five marks. Its reaction enthalpies are off by 7 kJ/mol on average (8%) in 27 cases with no transition metal, which passed, and by 20 (24%) in 14 with one, which missed. Its 16 rates of abstraction are off threefold on average, which passed. Its 12 other rates are off twentyfold, and their changes between like cases by 106%, which missed. The worst are its only two of transition metals: Ti(NMe2)4 with NH3 is ten million times too slow, for no known reason, and Fe(CO)4 with H2, which changes spin, 20,000 times too fast. Its 20 activation energies are off by 7 kJ/mol (42%), which missed. In that order CCSD(T), which lacks that Ti case, is off by 6%, 16%, elevenfold, eightfold and 21%. Four more cases have no calculated rate. Nearly all the rates are of silanes and germanes, and none is of Mo, W, Ru, Rh or Ir, nor of an exchange between centres, a silylation, an addition to an oxo or a transfer of O.", "In 47 random cases with a rate, most of them small, a separate search from other random starts gave one over ten times higher in 1 (2%), by 300,000 times, and over ten times lower in 2.", "DFT refines only the potential's lowest saddle for a stage, unless that fails. ", "No site's model was checked against a measurement on a surface. So a small difference between two sites may be chance."], "molecules": {"WF6": {"spin": "singlet", "reacting_bonds": ["W–F 1.84 Å, order 1.09"], "charges_e": ["W +0.99"], "dipole_D": 0.0, "symmetry_number": 24}, "HOSiH2OSiH2OH": {"spin": "singlet", "reacting_bonds": ["H–O 0.97 Å, order 0.93", "H–O 0.96 Å, order 0.94"], "dipole_D": 2.44, "symmetry_number": 1}, "W(OSiH2OSiH2OH)F5": {"spin": "singlet", "reacting_bonds": ["W–O 1.82 Å, order 1.29", "H–O 0.97 Å, order 0.93"], "charges_e": ["W +0.97"], "dipole_D": 2.7, "symmetry_number": 1}, "HF": {"spin": "singlet", "reacting_bonds": ["H–F 0.93 Å, order 0.97"], "dipole_D": 1.9, "symmetry_number": 1}}, "reaction_enthalpy_at_298_K_kJ_mol": {"ωB97M-V": -19.5, "PW6B95-D3(BJ)": -26.9, "PBE0-D3(BJ)": -25.3, "r²SCAN-D4": -14.8, "range": "12.1 kJ/mol, 56% of their mean size", "signs": "agree"}, "of_which_zero_point_kJ_mol": -5.4, "reaction_entropy_at_298_K_J_mol_K": -15.3, "ωB97M-V_reaction_free_energy_at_1_bar_kJ_mol": {"100 °C": -13.0, "200 °C": -10.4, "300 °C": -7.7, "400 °C": -5.0}, "paths": [{"whole_spin": "singlet", "tries": 128, "path": "The lowest found. A lower one may exist.", "stages": [{"saddle_between": "the reactants' complex and the products' complex, by descents on the potential, whose saddle is like this one", "imaginary_mode_cm-1": "323i", "enthalpy_over_the_free_reactants_at_298_K_kJ_mol": {"ωB97M-V": 46.9, "PW6B95-D3(BJ)": 47.4, "PBE0-D3(BJ)": 46.7, "r²SCAN-D4": 38.1, "range": "9.3 kJ/mol, 21% of their mean size", "signs": "agree"}, "of_which_zero_point_kJ_mol": 4.5, "entropy_at_298_K_J_mol_K": -213.2, "parting": ["W–F 2.04 Å, order 0.62", "H–O 1.47 Å, order 0.21", "H–O 1.04 Å, order 0.75"], "forming": ["W–O 2.02 Å, order 0.71", "H–F 1.42 Å, order 0.20", "H–O 1.06 Å, order 0.73"], "charge_on_the_first_reactants_atoms_e": -0.25, "structure_Å": "W 0.00 0.00 0.00; F 0.18 -1.13 -1.48; F 1.85 0.07 -0.31; F 0.58 -0.54 1.66; F 0.57 1.74 0.89; F -1.59 0.92 0.33; F -1.17 -1.40 0.35; O -0.04 3.53 -0.57; H 0.26 2.98 0.26; Si 1.29 4.13 -1.52; H 2.40 4.32 -0.57; H 0.81 5.38 -2.13; O 1.55 2.98 -2.62; Si 0.92 1.46 -2.85; H 0.12 1.48 -4.08; H 2.01 0.48 -2.88; O -0.11 1.28 -1.56; H -0.35 2.65 -1.08"}], "lowest_complexes_found": [{"what": "the products' complex", "enthalpy_over_the_free_reactants_at_298_K_kJ_mol": {"ωB97M-V": -51.1, "PW6B95-D3(BJ)": -57.9, "PBE0-D3(BJ)": -55.1, "r²SCAN-D4": -49.0, "range": "8.9 kJ/mol, 17% of their mean size", "signs": "agree"}, "entropy_at_298_K_J_mol_K": -155.7, "parting": ["W–F 4.02 Å, order 0.03", "H–O 3.43 Å, order 0.00", "H–O 1.70 Å, order 0.09"], "forming": ["W–O 1.81 Å, order 1.30", "H–F 0.95 Å, order 0.89", "H–O 0.97 Å, order 0.91"], "charge_on_the_first_reactants_atoms_e": -0.16}]}], "rates": {"°C": [100, 200, 300, 400], "log10_rate_constant_cm3_per_molecule_and_s": {"ωB97M-V": [-24.1, -22.6, -21.6, -20.9], "PW6B95-D3(BJ)": [-24.2, -22.7, -21.7, -20.9], "PBE0-D3(BJ)": [-24.1, -22.6, -21.6, -20.9], "r²SCAN-D4": [-22.9, -21.6, -20.8, -20.2], "range": [1.3, 1.1, 0.9, 0.7]}, "ωB97M-V_log10_chance_per_collision": [-14.5, -13.1, -12.1, -11.4], "ωB97M-V_limited_at_300_°C_by": "a saddle", "ωB97M-V_tunnelling_factor_at_the_highest_saddle": [1.1, 1.0, 1.0, 1.0]}, "doubts": ["Only paths on which the neighbouring OH passes the proton on were sought here, and the direct one may be lower."], "run_times": ["search over shapes, conformers and spins, with the learned potential OrbMol-v2, 4 runs (2 to 16 atoms): 12 to 103 s each on 4 vCPUs (AMD EPYC, Intel Xeon).", "ωB97X-D3(BJ) relaxations and vibrations, and single points in four functionals, in PySCF, 2 runs (7 to 11 atoms): 267 to 278 s each on 8 vCPUs (AMD EPYC).", "ωB97X-D3(BJ) relaxations and vibrations, and single points in four functionals, in PySCF (16 atoms): 2,908 s on 16 vCPUs (AMD EPYC).", "ωB97X-D3(BJ) relaxations and vibrations, and single points in four functionals, in PySCF (2 atoms): 10 s on 4 vCPUs (AMD EPYC).", "search for a reaction's path, with the learned potential OrbMol-v2, 2 runs (18 atoms): 257 to 382 s each on 16 vCPUs (Intel Xeon).", "ωB97X-D3(BJ) saddle search and vibrations, and single points in four functionals, in PySCF (18 atoms): 1,453 s on 32 vCPUs (AMD EPYC).", "ωB97X-D3(BJ) relaxation of a complex, its vibrations, and single points in four functionals, in PySCF (18 atoms): 2,995 s on 32 vCPUs (Intel Xeon)."]}